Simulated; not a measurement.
{"material": "P6₃mc CdSe(10-10) on C2/m MgV₂O₆(10-1)", "family": "junctions of semiconductors and insulators", "design": {"substrate": "MgV2O6", "film": "CdSe", "fit": 1}, "method": "One abrupt interface between two stoichiometric slabs in vacuum, at 0 K, with the film strained to the substrate. Indices are on the axes of each space group's standard setting. Each crystal was relaxed beforehand in r²SCAN+rVV10 in VASP. The learned potential PET-MAD ranked its faces and endings, and with D3 chose the arrangement, and but for magnetic metals and some other magnets set the film's thinning and inner displacements and each slab's far face, which DFT holds as they are. r²SCAN+rVV10 in our DFT code (PAW, 480 eV, dipole correction) relaxed up to 6 Å on each side of the interface, and the same atoms of each slab alone, for up to three pairs of endings. The values are those of the pair with the highest work of separation less the cost of its two cuts, which is the potential's less what the bare slabs gain in DFT. Band edges are those of the unstrained bulk crystals in HSE06, plus any spin–orbit shift from r²SCAN in VASP, lined up by the atoms' potentials in each slab's middle, and followed to the interface along any field there.", "check_against_measurements": {"summary": "The valence offsets were compared with published measurements on 103 pairs, whatever face was measured, and the conduction offsets on 40, many of them derived from measured gaps. They were 0.91 and 0.93 eV off (root mean square). Half of the valence offsets were within 0.38 eV, but 19 missed by over 1 eV, and the worst by 3.9 eV. Sorted afterwards, those with a face that is said to be made neutral by a partly filled plane, or with a warning of a field, did no better than predicting no change, and those with a gap of over 6 eV were about 1.2 eV off. The work and the dipole are unchecked. About a fifth of the library was added after this comparison: most of its magnets, ordered alloys and semimetals, every crystal of over 24 atoms, and those with Pr, Nd or a noble gas.", "properties": {"valence offset": {"bar": "missed, with a mean error in a change of 0.92 eV, against a bar of 0.35 and 1.76 for predicting no change", "least_change_taken_as_resolved": "0.95 eV"}, "conduction offset": {"bar": "missed, with a mean error in a change of 0.70 eV, against a bar of 0.35 and 1.42 for predicting no change", "least_change_taken_as_resolved": "0.95 eV"}}}, "known_limit": "Our DFT code often warns that a k-mesh, which is shifted off Γ, lacks the crystal's symmetry. For 107 bulk crystals with that warning, the HSE06 gaps were within 0.1 eV of VASP's. Its effect on the slabs is untested.", "warnings": ["Nothing tests how far the two crystals would react in time, or whether this interface could be grown. Other faces, endings or oxygen contents can give very different values."], "substrate": {"formula": "MgV2O6", "space_group": "C2/m", "lattice_lengths_A": [9.242, 3.469, 6.634], "face": "(10-1)", "cells_in_the_ending": 1, "outer_planes_before_relaxing": "O, O at 0.4 Å, MgVO at 1.0 Å, VO at 1.4 Å", "on_the_relaxed_bare_face": "each element's outermost atom lies at a depth of 0.0 Å for O, 0.7 Å for V and 1.1 Å for Mg", "hse06_gap_eV": 3.98, "r2scan_rvv10_gap_without_spin_orbit_coupling_eV": 2.85, "spin_orbit_coupling_included": false, "bare_ionisation_energy_eV": 8.59, "bare_electron_affinity_eV": 4.61}, "film": {"formula": "CdSe", "space_group": "P6_3mc", "lattice_lengths_A": [4.328, 4.328, 7.049], "face": "(10-10)", "cells_in_the_ending": 1, "outer_planes_before_relaxing": "CdSe, CdSe at 1.2 Å", "on_the_relaxed_bare_face": "each element's outermost atom lies at a depth of 0.0 Å for Se and 0.8 Å for Cd", "note": "The lattice lengths are the unstrained crystal's, and the bare levels the strained film's.", "hse06_gap_eV": 1.46, "r2scan_rvv10_gap_without_spin_orbit_coupling_eV": 1.08, "spin_orbit_coupling_included": true, "bare_ionisation_energy_eV": 6.21, "bare_electron_affinity_eV": 4.75}, "fit": "2 cells of CdSe(10-10) on 2 of MgV₂O₆(10-1), with [0001] along [010], in 62.2 Å² and 156 atoms; the film is strained by +3.5% and −1.6% in the plane and −1.3% along its normal", "values": {"valence_offset_eV": 2.9, "conduction_offset_eV": 0.38, "work_of_separation_J_per_m2": 0.32, "shortest_distance_across_A": 2.45, "interface_dipole_eV": 0.51, "alignment": "staggered (type II), with the lower conduction edge in MgV₂O₆ and the higher valence edge in CdSe"}, "standard_errors": {}, "definitions": {"valence_offset_eV": "The film's valence edge less the substrate's.", "conduction_offset_eV": "The film's conduction edge less the substrate's.", "work_of_separation_J_per_m2": "The energy to part the interface into two relaxed slabs, with the film still strained.", "shortest_distance_across_A": "The shortest distance between an atom of the substrate and one of the film.", "interface_dipole_eV": "How far joining raises the film's levels against the substrate's, from where a common vacuum level puts them."}, "search": ["the learned potential PET-MAD, with D3's dispersion, relaxed 32 placings, and has a work of separation of 0.37 J/m² for this one", "MgV₂O₆ ends, before relaxing and in one cell of its face, in O, O at 0.4 Å, MgVO at 1.0 Å, VO at 1.4 Å", "CdSe ends, before relaxing and in one cell of its face, in CdSe, CdSe at 1.2 Å"], "other_endings": [], "bonding": "shortest distance across 2.45 Å (Cd–O, the film's atom first); contacts within 1.17 times their covalent radii and 0.7 Å of both atoms' shortest: Cd–O 1.6 per nm² at 2.45 Å, Se–Mg 1.6 per nm² at 2.81 Å", "structure": {"cell_A": [[6.938, 0.0, 0.0], [0.0, 8.96, 0.0], [0.0, 0.0, 53.76]], "symbols": "O O O V Mg V O O O O O O V Mg V O O O O O O V Mg V O O O O O O V Mg V O O O O O O V Mg V O O O O O O V Mg V O O O O O O V Mg V O O O O O O V Mg V O O O O O O V Mg V O O O O O O V Mg V O O O O O O V Mg V O O O O O O V Mg V O O O Cd Se Cd Se Cd Se Cd Se Cd Se Cd Se Cd Se Cd Se Cd Se Cd Se Cd Se Cd Se Cd Se Cd Se Cd Se Cd Se Cd Se Cd Se Cd Se Cd Se Cd Se Cd Se Cd Se Cd Se", "substrate_atoms": 108, "positions_from_the_learned_potential_A": [[3.47, 6.07, 7.1], [1.74, 4.07, 7.23], [0.0, 8.69, 7.75], [6.94, 4.0, 7.81], [1.73, 1.04, 8.17], [0.0, 7.11, 8.36], [0.0, 2.28, 8.01], [1.74, 6.94, 8.96], [6.94, 4.63, 9.33], [1.74, 0.6, 10.11], [6.94, 7.43, 10.48], [1.73, 3.07, 11.05], [1.73, 7.24, 11.05], [6.93, 4.36, 11.3], [1.73, 1.48, 11.53], [1.73, 5.65, 11.55], [3.47, 1.28, 12.09], [1.73, 8.16, 12.45], [3.47, 3.92, 13.26], [1.73, 1.83, 13.62], [-0.0, 6.44, 14.15], [0.0, 1.66, 14.19], [1.73, 7.73, 14.43], [-0.0, 4.85, 14.66], [0.0, 0.06, 14.7], [1.73, 4.68, 15.23], [0.0, 2.59, 15.59], [1.73, 7.31, 16.4], [0.0, 5.23, 16.76], [1.73, 0.88, 17.29], [1.73, 5.06, 17.33], [0.0, 2.17, 17.56], [1.73, 8.24, 17.79], [1.73, 3.46, 17.83], [3.47, 8.07, 18.36], [1.73, 5.99, 18.72], [3.47, 1.75, 19.53], [1.73, 8.61, 19.91], [6.93, 4.23, 20.46], [6.94, 8.4, 20.48], [1.73, 5.53, 20.65], [6.93, 2.64, 20.94], [6.93, 6.8, 20.94], [1.73, 2.46, 21.53], [6.93, 0.3, 21.92], [1.73, 5.2, 22.63], [6.92, 2.94, 23.1], [1.77, 7.58, 23.83], [1.75, 2.75, 23.57], [6.93, 8.81, 23.91], [1.72, 5.89, 24.11], [1.85, 1.19, 24.16], [3.43, 5.79, 24.81], [1.8, 3.79, 24.87], [0.0, 6.07, 7.1], [5.21, 4.07, 7.23], [3.47, 8.69, 7.75], [3.47, 4.0, 7.81], [5.2, 1.04, 8.17], [3.47, 7.11, 8.36], [3.47, 2.28, 8.01], [5.2, 6.94, 8.96], [3.47, 4.63, 9.33], [5.21, 0.6, 10.11], [3.47, 7.43, 10.48], [5.2, 3.07, 11.05], [5.2, 7.24, 11.05], [3.46, 4.36, 11.3], [5.2, 1.48, 11.53], [5.2, 5.65, 11.55], [6.94, 1.28, 12.09], [5.2, 8.16, 12.45], [6.94, 3.92, 13.26], [5.2, 1.83, 13.62], [3.47, 6.44, 14.15], [3.47, 1.66, 14.19], [5.2, 7.73, 14.43], [3.47, 4.85, 14.66], [3.47, 0.06, 14.7], [5.2, 4.68, 15.23], [3.47, 2.59, 15.59], [5.2, 7.31, 16.4], [3.47, 5.23, 16.76], [5.2, 0.88, 17.29], [5.2, 5.06, 17.33], [3.47, 2.17, 17.56], [5.2, 8.24, 17.79], [5.2, 3.46, 17.83], [6.94, 8.07, 18.36], [5.2, 5.99, 18.72], [6.94, 1.75, 19.53], [5.21, 8.6, 19.9], [3.48, 4.24, 20.45], [3.47, 8.4, 20.43], [5.2, 5.54, 20.66], [3.48, 2.64, 20.93], [3.47, 6.82, 20.95], [5.21, 2.45, 21.53], [3.48, 0.38, 21.82], [5.2, 5.23, 22.66], [3.48, 3.0, 23.01], [5.15, 7.6, 23.94], [5.18, 2.78, 23.64], [3.47, 8.82, 23.7], [5.2, 5.89, 24.16], [5.12, 1.21, 24.23], [6.92, 5.82, 24.72], [5.11, 3.83, 24.95], [6.17, 8.83, 45.88], [3.77, 8.83, 46.66], [3.19, 6.59, 45.38], [0.48, 6.59, 45.31], [6.62, 2.11, 42.77], [3.97, 2.12, 42.81], [3.18, 8.84, 41.62], [0.53, 8.83, 41.64], [6.65, 8.83, 39.12], [4.0, 8.84, 39.1], [3.18, 6.6, 37.92], [0.53, 6.59, 37.94], [6.65, 2.11, 35.42], [4.0, 2.12, 35.4], [3.18, 8.84, 34.22], [0.53, 8.83, 34.24], [6.65, 8.83, 31.72], [4.0, 8.84, 31.7], [3.19, 6.58, 30.51], [0.55, 6.64, 30.63], [6.73, 2.07, 27.96], [4.08, 2.06, 27.97], [2.95, 8.77, 27.41], [0.47, 8.82, 26.68], [6.17, 4.35, 45.88], [3.77, 4.35, 46.66], [3.19, 2.11, 45.38], [0.48, 2.11, 45.31], [6.62, 6.59, 42.77], [3.97, 6.6, 42.81], [3.18, 4.36, 41.62], [0.53, 4.35, 41.64], [6.65, 4.35, 39.12], [4.0, 4.36, 39.1], [3.18, 2.12, 37.92], [0.53, 2.11, 37.94], [6.65, 6.59, 35.42], [4.0, 6.6, 35.4], [3.18, 4.36, 34.22], [0.53, 4.35, 34.24], [6.65, 4.35, 31.72], [4.0, 4.36, 31.7], [3.16, 2.14, 30.48], [0.53, 2.07, 30.6], [6.71, 6.68, 28.03], [4.08, 6.52, 28.01], [3.26, 4.25, 26.67], [0.93, 4.38, 27.88]], "relaxed_positions_A": [[3.47, 6.07, 7.1], [1.74, 4.07, 7.23], [0.0, 8.69, 7.75], [6.94, 4.0, 7.81], [1.73, 1.04, 8.17], [0.0, 7.11, 8.36], [0.0, 2.28, 8.01], [1.74, 6.94, 8.96], [6.94, 4.63, 9.33], [1.74, 0.6, 10.11], [6.94, 7.43, 10.48], [1.73, 3.07, 11.05], [1.73, 7.24, 11.05], [6.93, 4.36, 11.3], [1.73, 1.48, 11.53], [1.73, 5.65, 11.55], [3.47, 1.28, 12.09], [1.73, 8.16, 12.45], [3.47, 3.92, 13.26], [1.73, 1.83, 13.62], [0.0, 6.44, 14.15], [0.0, 1.66, 14.19], [1.73, 7.73, 14.43], [0.0, 4.85, 14.66], [0.0, 0.06, 14.7], [1.73, 4.68, 15.23], [0.0, 2.59, 15.59], [1.73, 7.31, 16.4], [0.0, 5.23, 16.76], [1.73, 0.88, 17.29], [1.73, 5.06, 17.33], [0.0, 2.17, 17.56], [1.73, 8.24, 17.79], [1.73, 3.46, 17.83], [3.47, 8.07, 18.36], [1.73, 5.99, 18.72], [3.47, 1.75, 19.53], [1.73, 8.61, 19.91], [6.94, 4.26, 20.42], [6.94, 8.42, 20.5], [1.74, 5.56, 20.66], [6.94, 2.67, 20.92], [6.94, 6.82, 20.94], [1.73, 2.48, 21.49], [6.93, 0.29, 21.94], [1.77, 5.21, 22.62], [6.94, 2.95, 23.05], [1.79, 7.58, 23.83], [1.75, 2.75, 23.56], [6.95, 8.82, 23.97], [1.75, 5.89, 24.11], [1.85, 1.18, 24.16], [3.44, 5.79, 24.82], [1.85, 3.79, 24.84], [0.0, 6.07, 7.1], [5.21, 4.07, 7.23], [3.47, 8.69, 7.75], [3.47, 4.0, 7.81], [5.2, 1.04, 8.17], [3.47, 7.11, 8.36], [3.47, 2.28, 8.01], [5.2, 6.94, 8.96], [3.47, 4.63, 9.33], [5.21, 0.6, 10.11], [3.47, 7.43, 10.48], [5.2, 3.07, 11.05], [5.2, 7.24, 11.05], [3.46, 4.36, 11.3], [5.2, 1.48, 11.53], [5.2, 5.65, 11.55], [6.94, 1.28, 12.09], [5.2, 8.16, 12.45], [6.94, 3.92, 13.26], [5.2, 1.83, 13.62], [3.47, 6.44, 14.15], [3.47, 1.66, 14.19], [5.2, 7.73, 14.43], [3.47, 4.85, 14.66], [3.47, 0.06, 14.7], [5.2, 4.68, 15.23], [3.47, 2.59, 15.59], [5.2, 7.31, 16.4], [3.47, 5.23, 16.76], [5.2, 0.88, 17.29], [5.2, 5.06, 17.33], [3.47, 2.17, 17.56], [5.2, 8.24, 17.79], [5.2, 3.46, 17.83], [6.94, 8.07, 18.36], [5.2, 5.99, 18.72], [6.94, 1.75, 19.53], [5.21, 8.61, 19.9], [3.48, 4.26, 20.41], [3.47, 8.43, 20.44], [5.2, 5.56, 20.67], [3.48, 2.67, 20.92], [3.47, 6.84, 20.95], [5.22, 2.47, 21.49], [3.48, 0.38, 21.84], [5.17, 5.23, 22.64], [3.49, 2.98, 22.97], [5.13, 7.59, 23.93], [5.2, 2.79, 23.62], [3.48, 8.84, 23.75], [5.21, 5.88, 24.15], [5.15, 1.22, 24.22], [6.93, 5.83, 24.65], [5.13, 3.83, 24.91], [6.19, 8.84, 45.96], [3.79, 8.84, 46.74], [3.21, 6.6, 45.46], [0.5, 6.6, 45.39], [6.64, 2.12, 42.85], [3.99, 2.13, 42.89], [3.2, 8.85, 41.7], [0.55, 8.84, 41.71], [6.67, 8.84, 39.2], [4.02, 8.85, 39.18], [3.2, 6.61, 37.99], [0.55, 6.6, 38.01], [6.67, 2.12, 35.49], [4.02, 2.13, 35.47], [3.2, 8.85, 34.29], [0.55, 8.84, 34.31], [6.67, 8.84, 31.79], [4.02, 8.85, 31.77], [3.22, 6.59, 30.61], [0.58, 6.63, 30.71], [6.7, 2.06, 28.1], [4.03, 2.1, 28.01], [2.86, 8.82, 27.48], [0.39, 8.81, 26.75], [6.19, 4.36, 45.96], [3.79, 4.36, 46.74], [3.21, 2.12, 45.46], [0.5, 2.12, 45.39], [6.64, 6.6, 42.85], [3.99, 6.61, 42.89], [3.2, 4.37, 41.7], [0.55, 4.36, 41.71], [6.67, 4.36, 39.2], [4.02, 4.37, 39.18], [3.2, 2.13, 37.99], [0.55, 2.12, 38.01], [6.67, 6.6, 35.49], [4.02, 6.61, 35.47], [3.2, 4.37, 34.29], [0.55, 4.36, 34.31], [6.67, 4.36, 31.79], [4.02, 4.37, 31.77], [3.2, 2.14, 30.57], [0.55, 2.09, 30.65], [6.68, 6.69, 28.21], [4.03, 6.58, 28.06], [3.12, 4.33, 26.86], [0.56, 4.4, 27.4]], "largest_force_eV_per_A": 0.027}, "run_times": ["structure search with the learned potential PET-MAD and D3 (156 atoms): 337 s on 16 vCPUs (AMD EPYC).", "r²SCAN+rVV10 potentials and edges of a bulk crystal in our DFT code, 2 runs (4 to 9 atoms): 6 s each on 16 vCPUs (AMD EPYC).", "HSE06 band edges of a bulk crystal in our DFT code, 2 runs (4 to 9 atoms): 11 to 26 s each on 16 vCPUs (Intel Xeon).", "r²SCAN+rVV10 relaxation of a slab in our DFT code, 3 runs (48 to 156 atoms): 32 to 289 s each on 16 vCPUs (AMD EPYC, Intel Xeon).", "r²SCAN+rVV10 single point of a slab in our DFT code, 3 runs (48 to 156 atoms): 69 to 705 s each on 16 vCPUs (AMD EPYC, Intel Xeon)."]}